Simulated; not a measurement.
{"series": "Pairs of Cl on a site of O with a defect on a site of O in α-Al2O3, at the charge +1", "what_changes": "the partner", "about": "These values are gathered from the members' own records, and the series may have further members that aren't given here. A pair of members is compared in the methods that have both. The methods disagree on it if two put it in opposite orders, each by more than any stated margin, and it's otherwise too close to tell if one is within that margin. Signs are counted likewise. A percentage is null where the mean size is within the margin. Agreement between methods doesn't show that they're right.", "quantities": [{"quantity": "the relaxation volume with the Fermi level tied to the conduction band's edge, in Å³", "methods_and_checks": ["Plane-wave PAW DFT, from supercells' stresses, with each method on its own lattice. Against measurements, and as a share of their mean size, HSE06 missed the volumes of 12 dopants in Si, Ge, GaAs and diamond by 20% on average, the pressure shifts of 16 levels in Si, Ge, GaAs and InP by 19%, and the traceless dipoles of 6 defects in Si and diamond by 26%, with every clear sign right. Most of those levels' shifts are largely the band's own. No other host was checked, and so no oxide or nitride."], "members": [{"member": "C on a site of O", "HSE06": 24.4, "DD-r²SCAN": 24.1, "r²SCAN": 24.4}, {"member": "N on a site of O", "HSE06": 21.8, "DD-r²SCAN": 21.6, "r²SCAN": 21.8}, {"member": "a vacancy of O", "HSE06": 18.5, "DD-r²SCAN": 18.2, "r²SCAN": 18.5}], "agreement": {"margin": 0.7, "all methods": {"on_each_member's_sign": {"agree": 3, "disagree": 0}, "on_each_pair's_order": {"agree": 3, "disagree": 0}}, "DD-r²SCAN against HSE06": {"on_each_member's_sign": {"agree": 3, "disagree": 0}, "on_each_pair's_order": {"agree": 3, "disagree": 0}, "mean_difference": -0.267, "mean_absolute_difference_as_percent_of_the_mean_size": 1.2, "mean_absolute_difference_in_changes_between_members_as_percent_of_their_mean_size": 1.7}, "r²SCAN against HSE06": {"on_each_member's_sign": {"agree": 3, "disagree": 0}, "on_each_pair's_order": {"agree": 3, "disagree": 0}, "mean_difference": 0.0, "mean_absolute_difference_as_percent_of_the_mean_size": 0.0, "mean_absolute_difference_in_changes_between_members_as_percent_of_their_mean_size": 0.0}}}]}